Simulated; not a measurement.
{"material": "Pmmn Cu₃Sn(001) on Cmc2₁ SrBi₂Ta₂O₉(110)", "family": "metals on semiconductors and insulators", "design": {"substrate": "SrBi2Ta2O9", "film": "Cu3Sn", "fit": 1}, "method": "One abrupt interface between two stoichiometric slabs in vacuum, at 0 K, with the film strained to the substrate. Indices are on the axes of each space group's standard setting. Each crystal was relaxed beforehand in r²SCAN+rVV10 in VASP. The learned potential PET-MAD ranked its faces and endings, and with D3 chose the arrangement, and but for magnetic metals and some other magnets set the film's thinning and inner displacements and each slab's far face, which DFT holds as they are. r²SCAN+rVV10 in our DFT code (PAW, 480 eV, dipole correction) relaxed up to 6 Å on each side of the interface, and the same atoms of each slab alone, for up to three pairs of endings. The values are those of the pair with the highest work of separation less the cost of its two cuts, which is the potential's less what the bare slabs gain in DFT. Band edges are those of the unstrained bulk crystals in HSE06, plus any spin–orbit shift from r²SCAN in VASP, lined up by the atoms' potentials in each slab's middle, and followed to the interface along any field there.", "check_against_measurements": {"summary": "The barriers were compared with published measurements on 249 pairs, whatever face was measured and with a pair's two barriers related by its measured gap, and were 0.45 eV off for electrons and 0.53 for holes (root mean square), with the largest misses on wide gaps. Their differences between two substrates under one metal beat predicting none, though for electrons only narrowly without the gaps of over 5 eV, but those between two metals on one substrate didn't: they were 0.44 eV off against 0.38, though 70% of those measured at 0.2 eV or more had the right sign. The works were compared with those of 62 pairs, mostly from liquid drops on ceramics or glass and then raised by 28% (the median by which the solid metals' calculated surface energies exceed their liquids' measured surface tensions), and were 0.76 J/m² too high on average, most of all on nitrides, SiC and diamond, and their differences were worse than predicting none (1.04 against 0.54 J/m²). The dipole is unchecked. Where two metals' barriers were calculated to differ by 0.65 eV or more, the measured difference was typically a third of that, so a ranking of metals is the calculation's, and may not hold in real contacts. The 25 electron barriers that were calculated at 0.6 eV or less, with 1.5 eV or more for holes, were 0.5 eV too low on average. About a fifth of the library was added after this comparison: most of its magnets, ordered alloys and semimetals, every crystal of over 24 atoms, and those with Pr, Nd or a noble gas. Eleven electron barriers with those metals, seven of them Cr's, were then 0.77 eV off, or 0.43 without Cr on BN, which was 2.2 eV too low. Three more were stopped unfinished.", "properties": {"electron barrier": {"bar": "missed, with an error in a change of substrate of 0.63 eV, against a bar of 0.40 and 1.31 for predicting no change", "least_change_taken_as_resolved": "0.65 eV"}, "hole barrier": {"bar": "missed, with an error in a change of substrate of 0.80 eV, against a bar of 0.40 and 1.71 for predicting no change", "least_change_taken_as_resolved": "0.8 eV"}}, "failed": {"a barrier's change between two metals on one substrate": "an error of 0.44 eV, against a bar of 0.40 and 0.38 for predicting no change", "work of separation": "an error in a change of 1.04 J/m², against a bar of 0.45 and 0.54 for predicting no change"}}, "known_limit": "Against measurements of liquid metals on crystals with a gap, this method's works of separation did worse than predicting no change. They are those of ideal, clean faces, and can be many times the measured ones, above all on diamond, SiC and nitrides. Our DFT code often warns that a k-mesh, which is shifted off Γ, lacks the crystal's symmetry. For 107 bulk crystals with that warning, the HSE06 gaps were within 0.1 eV of VASP's. Its effect on the slabs is untested.", "warnings": ["Only those faces of SrBi₂Ta₂O₉ that have small cells were tried, so it may have one of lower energy.", "Nothing tests how far the two crystals would react in time, or whether this interface could be grown. Other faces, endings or oxygen contents can give very different values."], "caution": "Some of these results are doubtful; see the notes after them.", "substrate": {"formula": "SrBi2Ta2O9", "space_group": "Cmc2_1", "lattice_lengths_A": [24.755, 5.533, 5.518], "face": "(110)", "cells_in_the_ending": 1, "outer_planes_before_relaxing": "O, BiO at 0.8 Å, TaO₂ at 1.3 Å, SrO₂ at 1.7 Å (the cut goes through a plane of BiO₂, and leaves it partly filled, with O)", "on_the_relaxed_bare_face": "each element's outermost atom lies at a depth of 0.0 Å for O, 0.9 Å for Bi, 1.2 Å for Ta and 1.3 Å for Sr", "hse06_gap_eV": 3.74, "r2scan_rvv10_gap_without_spin_orbit_coupling_eV": 2.9, "spin_orbit_coupling_included": true, "bare_ionisation_energy_eV": 7.13, "bare_electron_affinity_eV": 3.4}, "film": {"formula": "Cu3Sn", "space_group": "Pmmn", "lattice_lengths_A": [4.282, 5.459, 4.757], "face": "(001)", "cells_in_the_ending": 1, "outer_planes_before_relaxing": "CuSn, Cu₂ at 0.9 Å, Cu₂ at 2.4 Å", "on_the_relaxed_bare_face": "each element's outermost atom lies at a depth of 0.0 Å for Sn and 0.5 Å for Cu", "note": "The lattice lengths are the unstrained crystal's, and the bare levels the strained film's.", "bare_work_function_eV": 4.62}, "fit": "3 cells of Cu₃Sn(001) on 1 of SrBi₂Ta₂O₉(110), with [010] along [001], in 70.0 Å² and 184 atoms; the film is strained by +1.1% and −1.3% in the plane and +0.3% along its normal", "values": {"electron_barrier_eV": 0.87, "hole_barrier_eV": 2.86, "work_of_separation_J_per_m2": 0.78, "shortest_distance_across_A": 1.93, "interface_dipole_eV": 0.35}, "standard_errors": {}, "definitions": {"electron_barrier_eV": "The substrate's conduction edge less the Fermi level.", "hole_barrier_eV": "The Fermi level less the substrate's valence edge.", "work_of_separation_J_per_m2": "The energy to part the interface into two relaxed slabs, with the film still strained.", "shortest_distance_across_A": "The shortest distance between an atom of the substrate and one of the film.", "interface_dipole_eV": "How far joining raises the film's levels against the substrate's, from where a common vacuum level puts them."}, "search": ["the learned potential PET-MAD, with D3's dispersion, relaxed 30 placings of 3 pairs of endings, and has a work of separation of 0.80 J/m² for this one", "SrBi₂Ta₂O₉ ends, before relaxing and in one cell of its face, in O, BiO at 0.8 Å, TaO₂ at 1.3 Å, SrO₂ at 1.7 Å (the cut goes through a plane of BiO₂, and leaves it partly filled, with O)", "Cu₃Sn ends, before relaxing and in one cell of its face, in CuSn, Cu₂ at 0.9 Å, Cu₂ at 2.4 Å"], "other_endings": ["in the same DFT with SrBi₂Ta₂O₉ ending in O, BiO at 1.0 Å, TaO₂ at 1.5 Å, SrO₂ at 1.9 Å (the cut goes through a plane of BiO₃, and leaves it partly filled, with O), which ranks 0.08 J/m² behind: electron barrier 1.09 eV, hole barrier 2.65 eV, dipole −0.06 eV and work of separation 0.70 J/m², with a bare ionisation energy of 7.32 eV for SrBi₂Ta₂O₉ and Cu–O nearest across (its joined cell's furthest atom, of Bi, moved 0.67 Å)", "in the same DFT with SrBi₂Ta₂O₉ ending in BiO, O at 0.4 Å, O at 0.7 Å, Ta at 1.2 Å (the cut goes through a plane of BiO₃, and leaves it partly filled, with BiO), which ranks 0.12 J/m² behind: electron barrier 0.91 eV, hole barrier 2.83 eV, dipole +0.59 eV and work of separation 0.64 J/m², with a bare ionisation energy of 6.86 eV for SrBi₂Ta₂O₉ and Cu–O nearest across (its joined cell's furthest atom, of O, moved 2.62 Å; less sure, for a rearranged joined cell)"], "bonding": "shortest distance across 1.93 Å (Cu–O, the film's atom first); contacts within 1.17 times their covalent radii and 0.7 Å of both atoms' shortest: Cu–O 2.9 per nm² at 1.93–2.01 Å, Sn–O 1.4 per nm² at 2.16 Å, Sn–Ta 2.9 per nm² at 2.95–3.24 Å, Cu–Bi 2.9 per nm² at 3.04–3.08 Å, Sn–Sr 1.4 per nm² at 3.50 Å, Cu–Sr 1.4 per nm² at 3.52 Å", "structure": {"cell_A": [[5.518, 0.0, 0.0], [0.0, 12.683, 0.0], [0.0, 0.0, 50.4]], "symbols": "O Bi O O Ta O O Sr O Ta O O O Bi Bi O O O Ta O Sr O O Ta O O Bi O O Bi O O Ta O O Sr O Ta O O O Bi Bi O O O Ta O Sr O O Ta O O Bi O O Bi O O Ta O O Sr O Ta O O O Bi Bi O O O Ta O Sr O O Ta O O Bi O O Bi O O Ta O O Sr O Ta O O O Bi Bi O O O Ta O Sr O O Ta O O Bi O Sn Cu Cu Cu Cu Cu Cu Sn Sn Cu Cu Cu Cu Cu Cu Sn Sn Cu Cu Cu Cu Cu Cu Sn Sn Cu Cu Cu Cu Cu Cu Sn Sn Cu Cu Cu Cu Cu Cu Sn Sn Cu Cu Cu Cu Cu Cu Sn Sn Cu Cu Cu Cu Cu Cu Sn Sn Cu Cu Cu Cu Cu Cu Sn Sn Cu Cu Cu Cu Cu Cu Sn", "substrate_atoms": 112, "positions_from_the_learned_potential_A": [[4.38, 2.94, 7.2], [5.14, 12.45, 8.1], [4.4, 6.86, 8.18], [2.93, 0.79, 8.33], [3.07, 2.69, 8.42], [2.58, 4.73, 8.35], [1.07, 10.96, 8.84], [0.1, 4.7, 8.47], [3.94, 10.88, 8.83], [3.02, 6.51, 9.31], [1.33, 2.69, 9.63], [4.15, 2.89, 9.91], [2.64, 8.23, 9.96], [5.33, 9.42, 9.91], [2.52, 11.8, 10.2], [5.33, 0.38, 10.11], [1.29, 5.87, 10.39], [4.09, 5.79, 10.67], [0.13, 2.05, 11.02], [1.24, 10.32, 11.45], [2.75, 3.95, 11.6], [4.01, 10.3, 11.5], [0.15, 3.86, 11.81], [0.13, 6.03, 11.93], [0.12, 7.86, 12.03], [1.55, 1.55, 12.24], [2.53, 8.8, 12.32], [4.29, 1.6, 12.44], [1.6, 5.7, 13.18], [5.3, 11.14, 13.27], [4.36, 5.65, 13.41], [2.91, 12.07, 13.67], [2.83, 1.27, 13.74], [2.89, 3.37, 13.97], [1.3, 9.64, 14.13], [0.03, 3.32, 14.18], [4.06, 9.62, 14.23], [2.83, 5.37, 14.66], [1.41, 1.36, 15.08], [4.17, 1.33, 15.25], [2.91, 7.1, 15.39], [5.3, 8.11, 15.43], [2.55, 10.61, 15.65], [0.15, 11.62, 15.68], [1.41, 4.71, 15.83], [4.17, 4.67, 15.99], [0.07, 0.67, 16.42], [1.3, 9.1, 16.84], [2.79, 2.71, 16.9], [4.06, 9.08, 16.95], [0.13, 2.67, 17.11], [0.07, 4.77, 17.34], [0.15, 6.65, 17.41], [1.6, 0.39, 17.66], [2.55, 7.58, 17.8], [4.36, 0.34, 17.9], [1.6, 4.49, 18.58], [5.3, 9.93, 18.67], [4.36, 4.44, 18.81], [2.91, 10.86, 19.07], [2.83, 0.06, 19.14], [2.89, 2.16, 19.37], [1.3, 8.43, 19.53], [0.03, 2.11, 19.58], [4.06, 8.41, 19.63], [2.83, 4.16, 20.06], [1.41, 0.16, 20.48], [4.17, 0.12, 20.65], [2.91, 5.89, 20.79], [5.3, 6.9, 20.83], [2.55, 9.4, 21.05], [0.15, 10.41, 21.08], [1.41, 3.5, 21.23], [4.17, 3.46, 21.39], [0.07, 12.14, 21.82], [1.3, 7.89, 22.24], [2.79, 1.51, 22.3], [4.06, 7.87, 22.35], [0.13, 1.46, 22.51], [0.07, 3.56, 22.74], [0.15, 5.44, 22.81], [1.6, 11.86, 23.06], [2.55, 6.37, 23.2], [4.36, 11.81, 23.3], [1.64, 3.28, 23.92], [5.31, 8.71, 24.09], [4.39, 3.25, 24.24], [2.75, 9.7, 24.52], [2.88, 11.54, 24.55], [2.93, 0.96, 24.71], [1.25, 7.27, 24.92], [5.5, 0.87, 24.88], [3.98, 7.29, 25.1], [2.86, 2.91, 25.41], [1.4, 11.78, 25.92], [4.11, 11.56, 26.13], [2.77, 4.63, 26.21], [5.2, 5.76, 26.34], [2.42, 8.22, 26.51], [0.2, 9.29, 26.52], [1.3, 2.19, 26.42], [4.06, 2.24, 26.83], [0.25, 11.03, 27.21], [1.24, 6.68, 27.59], [2.88, 0.25, 27.89], [3.96, 6.57, 27.96], [5.48, 0.3, 27.95], [0.21, 2.27, 27.97], [0.14, 4.19, 28.03], [1.55, 10.81, 28.53], [2.32, 5.0, 28.42], [1.81, 2.2, 28.98], [1.68, 0.33, 43.2], [4.44, 0.33, 42.78], [0.27, 10.9, 42.27], [3.09, 10.9, 42.27], [0.36, 0.33, 40.75], [3.0, 0.33, 40.75], [1.68, 10.9, 40.13], [4.44, 10.9, 39.89], [1.68, 0.33, 38.39], [4.44, 0.33, 38.19], [0.29, 10.9, 37.5], [3.08, 10.9, 37.5], [0.32, 0.33, 36.02], [3.04, 0.33, 36.02], [1.68, 10.88, 35.35], [4.44, 10.89, 35.14], [1.68, 0.27, 33.65], [4.44, 0.31, 33.51], [0.25, 10.86, 32.66], [3.08, 10.84, 32.68], [0.29, 0.28, 31.36], [3.08, 0.25, 31.37], [1.69, 10.85, 30.52], [4.42, 10.82, 30.24], [1.68, 4.56, 43.2], [4.44, 4.55, 42.78], [0.27, 2.44, 42.27], [3.09, 2.44, 42.27], [0.36, 4.56, 40.75], [3.0, 4.56, 40.75], [1.68, 2.44, 40.13], [4.44, 2.44, 39.89], [1.68, 4.56, 38.39], [4.44, 4.56, 38.19], [0.29, 2.44, 37.5], [3.08, 2.44, 37.5], [0.32, 4.56, 36.02], [3.04, 4.56, 36.02], [1.68, 2.45, 35.3], [4.44, 2.44, 35.21], [1.69, 4.6, 33.63], [4.45, 4.57, 33.52], [0.28, 2.45, 32.89], [3.07, 2.44, 32.89], [0.26, 4.67, 31.32], [3.12, 4.67, 31.33], [1.64, 2.43, 30.89], [4.37, 2.45, 30.61], [1.68, 8.79, 43.2], [4.44, 8.78, 42.78], [0.27, 6.67, 42.27], [3.09, 6.67, 42.27], [0.36, 8.78, 40.75], [3.0, 8.78, 40.75], [1.68, 6.67, 40.13], [4.44, 6.67, 39.89], [1.68, 8.78, 38.39], [4.44, 8.78, 38.19], [0.29, 6.67, 37.5], [3.08, 6.67, 37.5], [0.32, 8.78, 36.02], [3.04, 8.79, 36.02], [1.68, 6.68, 35.36], [4.44, 6.68, 35.2], [1.69, 8.78, 33.62], [4.45, 8.8, 33.45], [0.24, 6.69, 32.86], [3.16, 6.69, 32.81], [0.33, 8.76, 31.27], [3.07, 8.73, 31.27], [1.69, 6.69, 30.79], [4.52, 6.81, 30.11]], "relaxed_positions_A": [[4.38, 2.94, 7.2], [5.14, 12.45, 8.1], [4.4, 6.86, 8.18], [2.93, 0.79, 8.33], [3.07, 2.69, 8.42], [2.58, 4.73, 8.35], [1.07, 10.96, 8.84], [0.1, 4.7, 8.47], [3.94, 10.88, 8.83], [3.02, 6.51, 9.31], [1.33, 2.69, 9.63], [4.15, 2.89, 9.91], [2.64, 8.23, 9.96], [5.33, 9.42, 9.91], [2.52, 11.8, 10.2], [5.33, 0.38, 10.11], [1.29, 5.87, 10.39], [4.09, 5.79, 10.67], [0.13, 2.05, 11.02], [1.24, 10.32, 11.45], [2.75, 3.95, 11.6], [4.01, 10.3, 11.5], [0.15, 3.86, 11.81], [0.13, 6.03, 11.93], [0.12, 7.86, 12.03], [1.55, 1.55, 12.24], [2.53, 8.8, 12.32], [4.29, 1.6, 12.44], [1.6, 5.7, 13.18], [5.3, 11.14, 13.27], [4.36, 5.65, 13.41], [2.91, 12.07, 13.67], [2.83, 1.27, 13.74], [2.89, 3.37, 13.97], [1.3, 9.64, 14.13], [0.03, 3.32, 14.18], [4.06, 9.62, 14.23], [2.83, 5.37, 14.66], [1.41, 1.36, 15.08], [4.17, 1.33, 15.25], [2.91, 7.1, 15.39], [5.3, 8.11, 15.43], [2.55, 10.61, 15.65], [0.15, 11.62, 15.68], [1.41, 4.71, 15.83], [4.17, 4.67, 15.99], [0.07, 0.67, 16.42], [1.3, 9.1, 16.84], [2.79, 2.71, 16.9], [4.06, 9.08, 16.95], [0.13, 2.67, 17.11], [0.07, 4.77, 17.34], [0.15, 6.65, 17.41], [1.6, 0.39, 17.66], [2.55, 7.58, 17.8], [4.36, 0.34, 17.9], [1.6, 4.49, 18.58], [5.3, 9.93, 18.67], [4.36, 4.44, 18.81], [2.91, 10.86, 19.07], [2.83, 0.06, 19.14], [2.89, 2.16, 19.37], [1.3, 8.43, 19.53], [0.03, 2.11, 19.58], [4.06, 8.41, 19.63], [2.83, 4.16, 20.06], [1.41, 0.16, 20.48], [4.17, 0.12, 20.65], [2.91, 5.89, 20.79], [5.3, 6.9, 20.83], [2.55, 9.4, 21.05], [0.15, 10.41, 21.08], [1.41, 3.5, 21.23], [4.17, 3.46, 21.39], [0.07, 12.14, 21.82], [1.3, 7.89, 22.24], [2.79, 1.51, 22.3], [4.06, 7.87, 22.35], [0.13, 1.46, 22.51], [0.07, 3.56, 22.74], [0.15, 5.44, 22.81], [1.6, 11.86, 23.06], [2.55, 6.37, 23.2], [4.36, 11.81, 23.3], [1.68, 3.3, 23.88], [5.31, 8.7, 24.09], [4.42, 3.23, 24.25], [2.75, 9.69, 24.51], [2.86, 11.53, 24.56], [2.93, 0.97, 24.71], [1.26, 7.26, 24.92], [5.5, 0.86, 24.9], [3.98, 7.28, 25.1], [2.85, 2.91, 25.4], [1.4, 11.76, 25.92], [4.12, 11.55, 26.11], [2.8, 4.65, 26.18], [5.23, 5.78, 26.34], [2.43, 8.23, 26.51], [0.22, 9.27, 26.51], [1.29, 2.24, 26.38], [4.04, 2.25, 26.83], [0.24, 11.01, 27.24], [1.29, 6.66, 27.59], [2.87, 0.25, 27.87], [4.01, 6.56, 28.03], [5.52, 0.31, 27.9], [0.2, 2.28, 27.96], [0.16, 4.21, 28.01], [1.57, 10.79, 28.52], [2.34, 4.95, 28.39], [1.82, 2.23, 28.93], [1.68, 0.31, 43.28], [4.44, 0.31, 42.86], [0.27, 10.88, 42.35], [3.09, 10.88, 42.35], [0.36, 0.31, 40.83], [3.0, 0.31, 40.83], [1.68, 10.88, 40.21], [4.44, 10.88, 39.97], [1.68, 0.31, 38.47], [4.44, 0.31, 38.28], [0.28, 10.88, 37.58], [3.08, 10.88, 37.58], [0.32, 0.31, 36.1], [3.04, 0.31, 36.1], [1.68, 10.87, 35.46], [4.44, 10.88, 35.17], [1.68, 0.23, 33.68], [4.44, 0.29, 33.53], [0.23, 10.85, 32.62], [3.12, 10.83, 32.65], [0.27, 0.27, 31.36], [3.1, 0.24, 31.38], [1.69, 10.84, 30.52], [4.42, 10.8, 30.18], [1.68, 4.54, 43.28], [4.44, 4.54, 42.86], [0.27, 2.42, 42.35], [3.09, 2.43, 42.35], [0.36, 4.54, 40.83], [3.0, 4.54, 40.83], [1.68, 2.43, 40.21], [4.44, 2.43, 39.97], [1.68, 4.54, 38.47], [4.44, 4.54, 38.28], [0.28, 2.43, 37.58], [3.08, 2.43, 37.58], [0.32, 4.54, 36.1], [3.04, 4.54, 36.1], [1.68, 2.42, 35.37], [4.44, 2.42, 35.23], [1.69, 4.58, 33.65], [4.44, 4.55, 33.57], [0.27, 2.42, 32.86], [3.07, 2.42, 32.88], [0.24, 4.63, 31.36], [3.13, 4.65, 31.35], [1.65, 2.41, 30.85], [4.37, 2.43, 30.59], [1.68, 8.77, 43.28], [4.44, 8.77, 42.86], [0.27, 6.65, 42.35], [3.09, 6.65, 42.35], [0.36, 8.77, 40.83], [3.0, 8.77, 40.83], [1.68, 6.65, 40.21], [4.44, 6.65, 39.97], [1.68, 8.77, 38.47], [4.44, 8.77, 38.28], [0.28, 6.65, 37.58], [3.08, 6.65, 37.58], [0.32, 8.77, 36.1], [3.04, 8.77, 36.1], [1.68, 6.67, 35.44], [4.43, 6.67, 35.25], [1.69, 8.8, 33.63], [4.45, 8.79, 33.5], [0.25, 6.69, 32.88], [3.16, 6.69, 32.83], [0.3, 8.75, 31.29], [3.1, 8.71, 31.27], [1.69, 6.66, 30.82], [4.54, 6.76, 30.11]], "largest_force_eV_per_A": 0.032}, "notes_on_the_results": {"warnings": ["SrBi₂Ta₂O₉'s bare levels, and so the dipole, are those of its partly filled plane, and may be far from a real surface's. So may the line-up, where the crystals hardly bond."]}, "run_times": ["structure search with the learned potential PET-MAD and D3 (184 atoms): 872 s on 16 vCPUs (AMD EPYC).", "r²SCAN+rVV10 potentials and edges of a bulk crystal in our DFT code (28 atoms): 16 s on 16 vCPUs (AMD EPYC).", "HSE06 band edges of a bulk crystal in our DFT code (28 atoms): 33 s on 60 vCPUs (AMD EPYC).", "r²SCAN+rVV10 relaxation of a slab in our DFT code, 7 runs (72 to 184 atoms): 119 to 1,748 s each on 16 vCPUs (AMD EPYC, Intel Xeon).", "r²SCAN+rVV10 single point of a slab in our DFT code, 3 runs (184 atoms): 579 to 707 s each on 60 vCPUs (AMD EPYC, Intel Xeon).", "r²SCAN+rVV10 single point of a slab in our DFT code, 4 runs (72 to 112 atoms): 76 to 216 s each on 16 vCPUs (AMD EPYC)."]}